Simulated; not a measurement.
{"material": "a (110) superlattice of perovskite SrTiO₃ and BaZrO₃, with 3 and 1 planes of cations in turn, stress-free", "wanted": "its energy against competing phases", "series": ["a (110) superlattice of perovskite SrTiO₃ and another oxide, with 3 and 1 planes of cations in turn, stress-free: that oxide changes", "a (hkl) superlattice of perovskite SrTiO₃ and BaZrO₃, with 3 and 1 planes of cations in turn, stress-free: the layers' plane changes", "a (110) superlattice of perovskite SrTiO₃ and BaZrO₃, stress-free: the number of planes of each changes"], "method": "Plane-wave PAW DFT in VASP 6.6.1 (a patched build, r10 and r13), at 0 K and without spin, in a neutral periodic cell, Sr₆Ba₂Ti₆Zr₂O₂₄. It has a cutoff of 600 eV, mostly the GW potentials, a correction for Pulay stress, and 8 k-points, moved a quarter of a step off Γ. The learned potential PET-MAD searched for distortions from 34 shaken starts, and PBEsol relaxed its lowest 2 minima and went on from the lowest. Each functional relaxed the atoms and the lattice itself, and went on downhill wherever a vibration at Γ was unstable, alone or with a strain, whose stiffness was taken from the learned potential. So only distortions with this cell's period were tried. Each other phase has its own search and relaxations, in a cell and on a k-mesh of its own. HSE06's energies are for the r²SCAN+rVV10 structures, as PBEsol's on a fine k-mesh plus the hybrid's change from it on a coarse one.", "definitions": "A formula unit is that of the undoped host, SrTiO₃, with its share of any added or missing atoms. Energies have no zero-point or thermal part, and no surfaces. A cell's framework is the bonds of the cations on Ti's sites, up to 1.3 times each one's mean length. The cell counts as its phase while it keeps most of the ideal framework's bonds, gains few others, and keeps roughly its shape, so it may be tilted, distorted, or rebuilt around a dopant. Coordinations are Hoppe's effective ones. Other compounds of these elements, which weren't tried, may lie lower.", "known_errors": ["These energies have no check against measurements for such oxides.", "No superlattice has a check against measurements.", "In four cases, finer k-meshes moved these energies by up to 1.5 meV per formula unit (6% of that difference), and HSE06's by up to 4 meV (1% of that one).", "The learned potential slightly favours polar forms. Of the first 135 cells that were searched again from another seed, two ended lower, by 1 and 4 meV per formula unit. "], "a_formula_unit_could_split_into": {"perovskite SrTiO₃": 0.75, "perovskite BaZrO₃": 0.25}, "its energy over the compounds into which it could split, in meV per formula unit": {"r²SCAN+rVV10": 133.7, "PBEsol": 112.7, "LDA": 130.9, "HSE06": 120.4, "methods_agree_on_the_sign": "yes"}, "each_phase_in_r²SCAN+rVV10": {"perovskite": {"space_group": "Pmc2_1", "a_b_c_A": [3.961, 3.961, 4.039], "volume_per_formula_unit_A3": 63.37, "mean_bond_A_and_coordination": {"Sr": [2.767, 11.1], "Ba": [2.845, 11.5], "Ti": [1.942, 5.5], "Zr": [2.068, 6.0]}, "framework's_bonds": {"ideal": 48, "lost": 0, "new": 0}, "largest_shift_from_an_ideal_site_A": 0.27, "HSE06_gap_eV": 3.72}, "perovskite SrTiO₃": {"space_group": "Cc", "a_b_c_A": [3.899, 3.899, 3.894], "volume_per_formula_unit_A3": 59.2, "mean_bond_A_and_coordination": {"Sr": [2.743, 11.7], "Ti": [1.949, 5.9]}, "framework's_bonds": {"ideal": 24, "lost": 0, "new": 0}, "largest_shift_from_an_ideal_site_A": 0.13, "HSE06_gap_eV": 3.49}, "perovskite BaZrO₃": {"space_group": "I4/mcm", "a_b_c_A": [4.192, 4.197, 4.192], "volume_per_formula_unit_A3": 73.77, "mean_bond_A_and_coordination": {"Ba": [2.96, 11.9], "Zr": [2.098, 6.0]}, "framework's_bonds": {"ideal": 24, "lost": 0, "new": 0}, "largest_shift_from_an_ideal_site_A": 0.1, "HSE06_gap_eV": 4.75}}, "run_times": ["a search with the learned potential PET-MAD, 3 runs (20 to 40 atoms): 70 to 363 s each on 16 vCPUs (AMD EPYC, Intel Xeon).", "PBEsol relaxation in VASP, 3 runs (40 atoms): 287 to 699 s each on 32 vCPUs (AMD EPYC).", "PBEsol forces on displaced atoms in VASP, 5 runs (40 atoms): 965 to 1,976 s each on 32 vCPUs (AMD EPYC, Intel Xeon).", "r²SCAN+rVV10 relaxation in VASP (40 atoms): 1,088 s on 32 vCPUs (AMD EPYC).", "PBEsol permittivity and Born charges by perturbation theory in VASP, 2 runs (40 atoms): 2,775 to 3,029 s each on 32 vCPUs (AMD EPYC, Intel Xeon).", "r²SCAN+rVV10 forces on displaced atoms in VASP, 5 runs (40 atoms): 751 to 1,650 s each on 32 vCPUs (AMD EPYC, Intel Xeon).", "LDA relaxation in VASP (40 atoms): 564 s on 32 vCPUs (AMD EPYC).", "LDA forces on displaced atoms in VASP, 4 runs (40 atoms): 215 to 2,083 s each on 32 vCPUs (AMD EPYC, Intel Xeon).", "r²SCAN+rVV10 relaxation under constant forces in VASP (40 atoms): 1,830 s on 32 vCPUs (AMD EPYC).", "r²SCAN+rVV10 levels on a fine mesh in VASP (40 atoms): 531 s on 32 vCPUs (AMD EPYC).", "PBEsol relaxation under constant forces in VASP (40 atoms): 289 s on 32 vCPUs (Intel Xeon).", "PBEsol levels on a fine mesh in VASP, 2 runs (40 atoms): 354 to 460 s each on 32 vCPUs (AMD EPYC, Intel Xeon).", "LDA permittivity and Born charges by perturbation theory in VASP (40 atoms): 1,634 s on 32 vCPUs (Intel Xeon).", "LDA relaxation under constant forces in VASP (40 atoms): 385 s on 32 vCPUs (Intel Xeon).", "LDA levels on a fine mesh in VASP (40 atoms): 299 s on 32 vCPUs (AMD EPYC).", "HSE06 single point in VASP, 3 runs (20 to 40 atoms): 317 to 863 s each on 32 vCPUs (AMD EPYC).", "dielectric-dependent hybrid single point in VASP (40 atoms): 619 s on 32 vCPUs (Intel Xeon).", "PBEsol relaxation in VASP, 6 runs (20 atoms): 125 to 1,376 s each on 16 vCPUs (AMD EPYC, Intel Xeon).", "PBEsol forces on displaced atoms in VASP, 3 runs (20 atoms): 1,087 to 1,289 s each on 16 vCPUs (AMD EPYC).", "r²SCAN+rVV10 relaxation in VASP, 4 runs (20 atoms): 293 to 1,271 s each on 16 vCPUs (AMD EPYC, Intel Xeon).", "PBEsol permittivity and Born charges by perturbation theory in VASP, 2 runs (20 atoms): 784 to 1,308 s each on 16 vCPUs (AMD EPYC).", "r²SCAN+rVV10 forces on displaced atoms in VASP, 5 runs (20 atoms): 593 to 1,099 s each on 16 vCPUs (AMD EPYC).", "LDA relaxation in VASP, 2 runs (20 atoms): 296 to 856 s each on 16 vCPUs (AMD EPYC).", "LDA forces on displaced atoms in VASP, 3 runs (20 atoms): 135 to 508 s each on 16 vCPUs (AMD EPYC).", "PBEsol levels on a fine mesh in VASP, 2 runs (20 atoms): 147 to 176 s each on 16 vCPUs (AMD EPYC, Intel Xeon)."]}